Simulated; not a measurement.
{"material": "P4₂/mnm TaO₂(100) on F-43m BN(110)", "family": "metals on semiconductors and insulators", "design": {"substrate": "BN F-43m", "film": "TaO2", "fit": 1}, "method": "One abrupt interface between two stoichiometric slabs in vacuum, at 0 K, with the film strained to the substrate. Indices are on the axes of each space group's standard setting. Each crystal was relaxed beforehand in r²SCAN+rVV10 in VASP. The learned potential PET-MAD ranked its faces and endings, and with D3 chose the arrangement, and but for magnetic metals and some other magnets set the film's thinning and inner displacements and each slab's far face, which DFT holds as they are. r²SCAN+rVV10 in our DFT code (PAW, 480 eV, dipole correction) relaxed up to 6 Å on each side of the interface, and the same atoms of each slab alone, for up to three pairs of endings. The values are those of the pair with the highest work of separation less the cost of its two cuts, which is the potential's less what the bare slabs gain in DFT. Band edges are those of the unstrained bulk crystals in HSE06, plus any spin–orbit shift from r²SCAN in VASP, lined up by the atoms' potentials in each slab's middle, and followed to the interface along any field there.", "check_against_measurements": {"summary": "The barriers were compared with published measurements on 249 pairs, whatever face was measured and with a pair's two barriers related by its measured gap, and were 0.45 eV off for electrons and 0.53 for holes (root mean square), with the largest misses on wide gaps. Their differences between two substrates under one metal beat predicting none, though for electrons only narrowly without the gaps of over 5 eV, but those between two metals on one substrate didn't: they were 0.44 eV off against 0.38, though 70% of those measured at 0.2 eV or more had the right sign. The works were compared with those of 62 pairs, mostly from liquid drops on ceramics or glass and then raised by 28% (the median by which the solid metals' calculated surface energies exceed their liquids' measured surface tensions), and were 0.76 J/m² too high on average, most of all on nitrides, SiC and diamond, and their differences were worse than predicting none (1.04 against 0.54 J/m²). The dipole is unchecked. Where two metals' barriers were calculated to differ by 0.65 eV or more, the measured difference was typically a third of that, so a ranking of metals is the calculation's, and may not hold in real contacts. The 25 electron barriers that were calculated at 0.6 eV or less, with 1.5 eV or more for holes, were 0.5 eV too low on average. About a fifth of the library was added after this comparison: most of its magnets, ordered alloys and semimetals, every crystal of over 24 atoms, and those with Pr, Nd or a noble gas. Eleven electron barriers with those metals, seven of them Cr's, were then 0.77 eV off, or 0.43 without Cr on BN, which was 2.2 eV too low. Three more were stopped unfinished.", "properties": {"electron barrier": {"bar": "missed, with an error in a change of substrate of 0.63 eV, against a bar of 0.40 and 1.31 for predicting no change", "least_change_taken_as_resolved": "0.65 eV"}, "hole barrier": {"bar": "missed, with an error in a change of substrate of 0.80 eV, against a bar of 0.40 and 1.71 for predicting no change", "least_change_taken_as_resolved": "0.8 eV"}}, "failed": {"a barrier's change between two metals on one substrate": "an error of 0.44 eV, against a bar of 0.40 and 0.38 for predicting no change", "work of separation": "an error in a change of 1.04 J/m², against a bar of 0.45 and 0.54 for predicting no change"}}, "known_limit": "Against measurements of liquid metals on crystals with a gap, this method's works of separation did worse than predicting no change. They are those of ideal, clean faces, and can be many times the measured ones, above all on diamond, SiC and nitrides. Our DFT code often warns that a k-mesh, which is shifted off Γ, lacks the crystal's symmetry. For 107 bulk crystals with that warning, the HSE06 gaps were within 0.1 eV of VASP's. Its effect on the slabs is untested.", "warnings": ["Nothing tests how far the two crystals would react in time, or whether this interface could be grown. Other faces, endings or oxygen contents can give very different values."], "caution": "Some of these results are doubtful; see the notes after them.", "substrate": {"formula": "BN", "space_group": "F-43m", "lattice_lengths_A": [3.611, 3.611, 3.611], "face": "(110)", "cells_in_the_ending": 1, "outer_planes_before_relaxing": "BN, BN at 1.3 Å, BN at 2.6 Å", "on_the_relaxed_bare_face": "each element's outermost atom lies at a depth of 0.0 Å for N and 0.2 Å for B", "hse06_gap_eV": 5.79, "r2scan_rvv10_gap_without_spin_orbit_coupling_eV": 4.96, "spin_orbit_coupling_included": false, "bare_ionisation_energy_eV": 7.95, "bare_electron_affinity_eV": 2.16}, "film": {"formula": "TaO2", "space_group": "P4_2/mnm", "lattice_lengths_A": [4.948, 4.948, 2.853], "face": "(100)", "cells_in_the_ending": 1, "outer_planes_before_relaxing": "O, Ta at 1.1 Å, O at 2.1 Å, O at 2.5 Å", "on_the_relaxed_bare_face": "each element's outermost atom lies at a depth of 0.0 Å for O and 1.3 Å for Ta", "note": "The lattice lengths are the unstrained crystal's, and the bare levels the strained film's.", "bare_work_function_eV": 4.49}, "fit": "5 cells of TaO₂(100) on 8 of BN(110), with [012] along [1-1-4], in 73.7 Å² and 251 atoms; the film is strained by +3.3% and +1.1% in the plane and −3.2% along its normal", "values": {"electron_barrier_eV": 3.39, "hole_barrier_eV": 2.4, "work_of_separation_J_per_m2": 1.6, "shortest_distance_across_A": 1.48, "interface_dipole_eV": -1.06}, "standard_errors": {}, "definitions": {"electron_barrier_eV": "The substrate's conduction edge less the Fermi level.", "hole_barrier_eV": "The Fermi level less the substrate's valence edge.", "work_of_separation_J_per_m2": "The energy to part the interface into two relaxed slabs, with the film still strained.", "shortest_distance_across_A": "The shortest distance between an atom of the substrate and one of the film.", "interface_dipole_eV": "How far joining raises the film's levels against the substrate's, from where a common vacuum level puts them."}, "search": ["the learned potential PET-MAD, with D3's dispersion, relaxed 32 placings, and has a work of separation of 1.28 J/m² for this one", "BN ends, before relaxing and in one cell of its face, in BN, BN at 1.3 Å, BN at 2.6 Å", "TaO₂ ends, before relaxing and in one cell of its face, in O, Ta at 1.1 Å, O at 2.1 Å, O at 2.5 Å"], "other_endings": [], "bonding": "shortest distance across 1.48 Å (O–B, the film's atom first); contacts within 1.17 times their covalent radii and 0.7 Å of both atoms' shortest: O–B 6.8 per nm² at 1.48–1.55 Å, Ta–N 5.4 per nm² at 2.07–2.45 Å, Ta–B 1.4 per nm² at 2.76 Å", "structure": {"cell_A": [[2.553, 7.221, 0.0], [-10.212, 0.0, 0.0], [0.0, 0.0, 40.32]], "symbols": "B N B N B N B N B N B N B N B N B N B N B N B N B N B N B N B N B N B N B N B N B N B N B N B N B N B N B N B N B N B N B N B N B N B N B N B N B N B N B N B N B N B N B N B N B N B N B N B N B N B N B N B N B N B N B N B N B N B N B N B N B N B N B N B N B N B N B N B N B N B N B N B N B N B N B N B N B N B N B N B N B N B N B N B N B N B N B N B N O Ta O O Ta O O Ta O O Ta O O Ta O O Ta O O Ta O O Ta O O Ta O O Ta O O Ta O O Ta O O Ta O O Ta O O Ta O O Ta O O Ta O O Ta O O Ta O O Ta O O Ta O O Ta O O Ta O O Ta O O Ta O", "substrate_atoms": 176, "positions_from_the_learned_potential_A": [[-7.66, 3.42, 7.61], [-6.38, 2.76, 7.39], [-6.38, 1.8, 8.61], [-7.66, 0.92, 8.63], [-5.11, 7.22, 9.95], [-6.38, 2.71, 9.94], [-6.38, 1.81, 11.21], [-7.66, 0.9, 11.21], [-7.66, 3.61, 12.48], [-6.38, 2.71, 12.48], [-6.38, 1.81, 13.76], [-7.66, 0.9, 13.76], [-7.66, 0.0, 15.04], [-6.38, 2.71, 15.04], [-6.38, 1.81, 16.31], [-7.66, 0.9, 16.31], [-7.66, 0.01, 17.59], [-6.38, 2.71, 17.57], [-6.38, 1.79, 18.86], [-7.65, 0.93, 18.87], [-5.07, 7.21, 20.09], [-6.35, 2.74, 20.08], [-7.66, 7.03, 7.61], [-6.38, 6.38, 7.39], [-6.38, 5.41, 8.61], [-7.66, 4.53, 8.63], [-7.66, 3.61, 9.95], [-6.38, 6.32, 9.94], [-6.38, 5.42, 11.21], [-7.66, 4.51, 11.21], [-7.66, 7.22, 12.48], [-6.38, 6.32, 12.48], [-6.38, 5.42, 13.76], [-7.66, 4.51, 13.76], [-7.66, 3.61, 15.04], [-6.38, 6.32, 15.04], [-6.38, 5.42, 16.31], [-7.66, 4.51, 16.31], [-7.67, 3.6, 17.57], [-6.39, 6.32, 17.58], [-6.4, 5.4, 18.84], [-7.66, 4.53, 18.84], [-7.62, 3.55, 20.14], [-6.41, 6.38, 20.07], [-5.11, 3.42, 7.61], [-3.83, 2.76, 7.39], [-3.83, 1.8, 8.61], [-5.11, 0.92, 8.63], [-2.55, 7.22, 9.95], [-3.83, 2.71, 9.94], [-3.83, 1.81, 11.21], [-5.11, 0.9, 11.21], [-5.11, 3.61, 12.48], [-3.83, 2.71, 12.48], [-3.83, 1.81, 13.76], [-5.11, 0.9, 13.76], [-5.11, 0.0, 15.04], [-3.83, 2.71, 15.04], [-3.83, 1.81, 16.31], [-5.11, 0.9, 16.31], [-2.56, 7.21, 17.57], [-3.83, 2.7, 17.59], [-3.85, 1.75, 18.84], [-5.12, 0.9, 18.83], [-2.55, 7.15, 20.08], [-3.87, 2.68, 20.07], [-5.11, 7.03, 7.61], [-3.83, 6.38, 7.39], [-3.83, 5.41, 8.61], [-5.11, 4.53, 8.63], [-5.11, 3.61, 9.95], [-3.83, 6.32, 9.94], [-3.83, 5.42, 11.21], [-5.11, 4.51, 11.21], [-5.11, 7.22, 12.48], [-3.83, 6.32, 12.48], [-3.83, 5.42, 13.76], [-5.11, 4.51, 13.76], [-5.11, 3.61, 15.04], [-3.83, 6.32, 15.04], [-3.83, 5.42, 16.31], [-5.11, 4.51, 16.31], [-5.11, 3.61, 17.55], [-3.83, 6.32, 17.58], [-3.81, 5.43, 18.91], [-5.1, 4.54, 18.88], [-5.14, 3.41, 19.83], [-3.84, 6.35, 20.1], [-2.55, 3.42, 7.61], [-1.28, 2.76, 7.39], [-1.28, 1.8, 8.61], [-2.55, 0.92, 8.63], [0.0, 7.22, 9.95], [-1.28, 2.71, 9.94], [-1.28, 1.81, 11.21], [-2.55, 0.9, 11.21], [-2.55, 3.61, 12.48], [-1.28, 2.71, 12.48], [-1.28, 1.81, 13.76], [-2.55, 0.9, 13.76], [-2.55, 0.0, 15.04], [-1.28, 2.71, 15.04], [-1.28, 1.81, 16.31], [-2.55, 0.9, 16.31], [-0.01, 7.21, 17.56], [-1.28, 2.71, 17.6], [-1.28, 1.82, 18.91], [-2.54, 0.91, 18.88], [-0.03, 7.03, 19.89], [-1.27, 2.71, 20.17], [-2.55, 7.03, 7.61], [-1.28, 6.38, 7.39], [-1.28, 5.41, 8.61], [-2.55, 4.53, 8.63], [-2.55, 3.61, 9.95], [-1.28, 6.32, 9.94], [-1.28, 5.42, 11.21], [-2.55, 4.51, 11.21], [-2.55, 7.22, 12.48], [-1.28, 6.32, 12.48], [-1.28, 5.42, 13.76], [-2.55, 4.51, 13.76], [-2.55, 3.61, 15.04], [-1.28, 6.32, 15.04], [-1.28, 5.42, 16.31], [-2.55, 4.51, 16.31], [-2.55, 3.62, 17.6], [-1.28, 6.31, 17.58], [-1.28, 5.41, 18.89], [-2.55, 4.52, 18.92], [-2.58, 3.53, 20.14], [-1.27, 6.39, 20.08], [-0.0, 3.42, 7.61], [-8.94, 2.76, 7.39], [-8.94, 1.8, 8.61], [-0.0, 0.92, 8.63], [-7.66, 7.22, 9.95], [-8.94, 2.71, 9.94], [-8.94, 1.81, 11.21], [0.0, 0.9, 11.21], [0.0, 3.61, 12.48], [-8.94, 2.71, 12.48], [-8.94, 1.81, 13.76], [0.0, 0.9, 13.76], [-10.21, 0.0, 15.04], [-8.94, 2.71, 15.04], [-8.94, 1.81, 16.31], [0.0, 0.9, 16.31], [2.55, 7.22, 17.56], [-8.94, 2.71, 17.57], [-8.91, 1.85, 18.92], [-0.01, 0.93, 18.88], [-7.69, 7.08, 19.88], [-8.91, 2.76, 20.1], [-0.0, 7.03, 7.61], [1.28, 6.38, 7.39], [1.28, 5.41, 8.61], [-0.0, 4.53, 8.63], [0.0, 3.61, 9.95], [1.28, 6.32, 9.94], [1.28, 5.42, 11.21], [0.0, 4.51, 11.21], [0.0, 7.22, 12.48], [1.28, 6.32, 12.48], [1.28, 5.42, 13.76], [0.0, 4.51, 13.76], [0.0, 3.61, 15.04], [1.28, 6.32, 15.04], [1.28, 5.42, 16.31], [0.0, 4.51, 16.31], [-0.0, 3.6, 17.57], [1.27, 6.32, 17.6], [1.28, 5.36, 18.84], [-0.0, 4.52, 18.84], [0.04, 3.54, 20.05], [1.27, 6.4, 20.25], [-4.93, 6.85, 32.93], [-6.4, 6.46, 31.72], [-3.17, 3.91, 30.97], [-5.65, 5.25, 30.46], [-3.84, 5.03, 29.38], [-4.56, 3.34, 28.4], [-4.59, 6.27, 28.05], [-6.38, 6.44, 26.99], [-3.05, 3.66, 25.94], [-5.48, 5.05, 25.72], [-3.65, 5.01, 24.57], [-4.77, 3.49, 23.52], [-4.84, 6.07, 23.37], [-6.43, 6.13, 22.11], [-2.8, 3.91, 21.6], [-7.48, 5.4, 32.93], [1.26, 5.02, 31.72], [-5.73, 2.47, 30.97], [-8.21, 3.8, 30.46], [-6.39, 3.58, 29.38], [-7.12, 1.89, 28.4], [-7.14, 4.82, 28.05], [1.28, 5.0, 26.99], [-5.6, 2.28, 25.99], [-8.17, 3.54, 25.72], [-6.46, 3.65, 24.74], [-7.1, 1.95, 23.74], [-7.29, 4.99, 23.62], [1.29, 5.21, 22.36], [-5.05, 0.78, 21.37], [-4.93, 1.07, 32.93], [-6.4, 0.69, 31.72], [-0.62, 5.36, 30.97], [-3.1, 6.69, 30.46], [-1.29, 6.47, 29.38], [-2.01, 4.78, 28.4], [-4.59, 0.49, 28.05], [-6.38, 0.67, 26.99], [-0.5, 5.19, 25.99], [-3.1, 6.51, 25.81], [-1.42, 6.43, 24.6], [-1.78, 4.56, 23.75], [-4.56, 0.9, 23.67], [-6.3, 0.38, 22.85], [-0.09, 4.4, 21.27], [-2.38, 2.51, 32.93], [-3.85, 2.13, 31.72], [1.93, 6.8, 30.97], [-3.1, 0.92, 30.46], [-1.29, 0.69, 29.38], [0.54, 6.22, 28.4], [-2.04, 1.93, 28.05], [-3.83, 2.11, 26.99], [2.06, 6.62, 25.89], [-2.98, 0.81, 25.66], [-1.21, 0.75, 24.51], [0.34, 6.41, 23.55], [-2.28, 1.67, 22.94], [-3.98, 2.28, 22.18], [-7.41, 4.4, 21.36], [0.17, 3.96, 32.93], [-1.29, 3.58, 31.72], [-8.28, 1.02, 30.97], [-0.55, 2.36, 30.46], [-8.94, 2.14, 29.38], [-9.67, 0.45, 28.4], [0.52, 3.38, 28.05], [-1.28, 3.56, 26.99], [-8.16, 0.76, 25.89], [-0.5, 2.26, 25.74], [-9.1, 1.97, 24.53], [-9.68, 0.38, 23.36], [0.78, 3.5, 23.34], [-1.07, 3.22, 22.53], [-7.77, 0.53, 21.49]], "relaxed_positions_A": [[-7.66, 3.42, 7.61], [-6.38, 2.76, 7.39], [-6.38, 1.8, 8.61], [-7.66, 0.92, 8.63], [-5.11, 7.22, 9.95], [-6.38, 2.71, 9.94], [-6.38, 1.81, 11.21], [-7.66, 0.9, 11.21], [-7.66, 3.61, 12.48], [-6.38, 2.71, 12.48], [-6.38, 1.81, 13.76], [-7.66, 0.9, 13.76], [-7.66, 0.0, 15.04], [-6.38, 2.71, 15.04], [-6.38, 1.81, 16.31], [-7.66, 0.9, 16.31], [-7.65, 0.01, 17.6], [-6.38, 2.71, 17.57], [-6.37, 1.78, 18.88], [-7.65, 0.92, 18.88], [-5.07, 7.2, 20.12], [-6.35, 2.73, 20.1], [-7.66, 7.03, 7.61], [-6.38, 6.38, 7.39], [-6.38, 5.41, 8.61], [-7.66, 4.53, 8.63], [-7.66, 3.61, 9.95], [-6.38, 6.32, 9.94], [-6.38, 5.42, 11.21], [-7.66, 4.51, 11.21], [-7.66, 7.22, 12.48], [-6.38, 6.32, 12.48], [-6.38, 5.42, 13.76], [-7.66, 4.51, 13.76], [-7.66, 3.61, 15.04], [-6.38, 6.32, 15.04], [-6.38, 5.42, 16.31], [-7.66, 4.51, 16.31], [-7.66, 3.6, 17.58], [-6.38, 6.32, 17.59], [-6.4, 5.4, 18.85], [-7.66, 4.53, 18.86], [-7.62, 3.53, 20.16], [-6.41, 6.38, 20.08], [-5.11, 3.42, 7.61], [-3.83, 2.76, 7.39], [-3.83, 1.8, 8.61], [-5.11, 0.92, 8.63], [-2.55, 7.22, 9.95], [-3.83, 2.71, 9.94], [-3.83, 1.81, 11.21], [-5.11, 0.9, 11.21], [-5.11, 3.61, 12.48], [-3.83, 2.71, 12.48], [-3.83, 1.81, 13.76], [-5.11, 0.9, 13.76], [-5.11, 0.0, 15.04], [-3.83, 2.71, 15.04], [-3.83, 1.81, 16.31], [-5.11, 0.9, 16.31], [-2.56, 7.21, 17.58], [-3.83, 2.71, 17.59], [-3.85, 1.75, 18.85], [-5.11, 0.89, 18.84], [-2.55, 7.15, 20.1], [-3.86, 2.69, 20.09], [-5.11, 7.03, 7.61], [-3.83, 6.38, 7.39], [-3.83, 5.41, 8.61], [-5.11, 4.53, 8.63], [-5.11, 3.61, 9.95], [-3.83, 6.32, 9.94], [-3.83, 5.42, 11.21], [-5.11, 4.51, 11.21], [-5.11, 7.22, 12.48], [-3.83, 6.32, 12.48], [-3.83, 5.42, 13.76], [-5.11, 4.51, 13.76], [-5.11, 3.61, 15.04], [-3.83, 6.32, 15.04], [-3.83, 5.42, 16.31], [-5.11, 4.51, 16.31], [-5.11, 3.6, 17.56], [-3.83, 6.31, 17.58], [-3.81, 5.43, 18.93], [-5.11, 4.54, 18.88], [-5.15, 3.42, 19.84], [-3.83, 6.34, 20.13], [-2.55, 3.42, 7.61], [-1.28, 2.76, 7.39], [-1.28, 1.8, 8.61], [-2.55, 0.92, 8.63], [0.0, 7.22, 9.95], [-1.28, 2.71, 9.94], [-1.28, 1.81, 11.21], [-2.55, 0.9, 11.21], [-2.55, 3.61, 12.48], [-1.28, 2.71, 12.48], [-1.28, 1.81, 13.76], [-2.55, 0.9, 13.76], [-2.55, 0.0, 15.04], [-1.28, 2.71, 15.04], [-1.28, 1.81, 16.31], [-2.55, 0.9, 16.31], [-0.01, 7.21, 17.56], [-1.28, 2.71, 17.61], [-1.28, 1.81, 18.92], [-2.55, 0.91, 18.88], [-0.03, 7.04, 19.91], [-1.27, 2.71, 20.18], [-2.55, 7.03, 7.61], [-1.28, 6.38, 7.39], [-1.28, 5.41, 8.61], [-2.55, 4.53, 8.63], [-2.55, 3.61, 9.95], [-1.28, 6.32, 9.94], [-1.28, 5.42, 11.21], [-2.55, 4.51, 11.21], [-2.55, 7.22, 12.48], [-1.28, 6.32, 12.48], [-1.28, 5.42, 13.76], [-2.55, 4.51, 13.76], [-2.55, 3.61, 15.04], [-1.28, 6.32, 15.04], [-1.28, 5.42, 16.31], [-2.55, 4.51, 16.31], [-2.55, 3.61, 17.61], [-1.28, 6.31, 17.58], [-1.28, 5.41, 18.91], [-2.55, 4.51, 18.93], [-2.57, 3.53, 20.16], [-1.26, 6.37, 20.11], [-0.0, 3.42, 7.61], [-8.94, 2.76, 7.39], [-8.94, 1.8, 8.61], [-0.0, 0.92, 8.63], [-7.66, 7.22, 9.95], [-8.94, 2.71, 9.94], [-8.94, 1.81, 11.21], [0.0, 0.9, 11.21], [0.0, 3.61, 12.48], [-8.94, 2.71, 12.48], [-8.94, 1.81, 13.76], [0.0, 0.9, 13.76], [-10.21, 0.0, 15.04], [-8.94, 2.71, 15.04], [-8.94, 1.81, 16.31], [0.0, 0.9, 16.31], [2.56, 7.22, 17.57], [-8.93, 2.71, 17.58], [-8.9, 1.84, 18.93], [-0.01, 0.92, 18.88], [-7.69, 7.09, 19.89], [-8.92, 2.74, 20.11], [-0.0, 7.03, 7.61], [1.28, 6.38, 7.39], [1.28, 5.41, 8.61], [-0.0, 4.53, 8.63], [0.0, 3.61, 9.95], [1.28, 6.32, 9.94], [1.28, 5.42, 11.21], [0.0, 4.51, 11.21], [0.0, 7.22, 12.48], [1.28, 6.32, 12.48], [1.28, 5.42, 13.76], [0.0, 4.51, 13.76], [0.0, 3.61, 15.04], [1.28, 6.32, 15.04], [1.28, 5.42, 16.31], [0.0, 4.51, 16.31], [0.0, 3.6, 17.58], [1.28, 6.32, 17.6], [1.28, 5.35, 18.83], [0.01, 4.52, 18.85], [0.04, 3.54, 20.07], [1.27, 6.44, 20.28], [-4.93, 6.85, 32.99], [-6.39, 6.47, 31.77], [-3.17, 3.92, 31.02], [-5.65, 5.25, 30.52], [-3.83, 5.03, 29.44], [-4.56, 3.34, 28.46], [-4.58, 6.27, 28.11], [-6.38, 6.45, 27.05], [-3.04, 3.69, 25.98], [-5.52, 5.04, 25.79], [-3.63, 5.02, 24.6], [-4.79, 3.48, 23.46], [-4.86, 6.1, 23.45], [-6.41, 6.1, 22.13], [-2.78, 3.91, 21.64], [-7.48, 5.41, 32.99], [1.26, 5.02, 31.77], [-5.72, 2.47, 31.02], [-8.2, 3.81, 30.52], [-6.39, 3.59, 29.44], [-7.11, 1.9, 28.46], [-7.14, 4.83, 28.11], [1.28, 5.01, 27.05], [-5.61, 2.3, 26.03], [-8.14, 3.59, 25.78], [-6.45, 3.65, 24.77], [-7.05, 1.9, 23.78], [-7.28, 4.97, 23.64], [1.3, 5.27, 22.37], [-5.04, 0.78, 21.39], [-4.93, 1.07, 32.99], [-6.39, 0.69, 31.77], [-0.62, 5.36, 31.02], [-3.1, 6.7, 30.52], [-1.28, 6.47, 29.44], [-2.0, 4.79, 28.46], [-4.58, 0.5, 28.11], [-6.38, 0.67, 27.05], [-0.54, 5.23, 26.09], [-3.14, 6.54, 25.84], [-1.43, 6.44, 24.66], [-1.72, 4.52, 23.77], [-4.52, 0.88, 23.67], [-6.29, 0.37, 22.87], [-0.04, 4.38, 21.29], [-2.37, 2.52, 32.99], [-3.84, 2.14, 31.77], [1.94, 6.81, 31.02], [-3.1, 0.92, 30.52], [-1.28, 0.7, 29.44], [0.55, 6.23, 28.46], [-2.03, 1.94, 28.11], [-3.82, 2.12, 27.05], [2.07, 6.62, 25.95], [-2.99, 0.85, 25.73], [-1.18, 0.78, 24.55], [0.35, 6.38, 23.63], [-2.24, 1.66, 22.95], [-3.94, 2.27, 22.2], [-7.42, 4.39, 21.38], [0.18, 3.96, 32.99], [-1.29, 3.58, 31.77], [-8.28, 1.03, 31.02], [-0.54, 2.36, 30.52], [-8.94, 2.14, 29.44], [-9.66, 0.45, 28.46], [0.52, 3.38, 28.11], [-1.27, 3.56, 27.05], [-8.16, 0.78, 25.96], [-0.49, 2.3, 25.8], [-9.11, 1.98, 24.55], [-9.72, 0.38, 23.35], [0.8, 3.51, 23.36], [-1.03, 3.22, 22.56], [-7.76, 0.52, 21.52]], "largest_force_eV_per_A": 0.059}, "notes_on_the_results": {"warnings": ["The joined cell has rearranged, moving an atom of O in TaO₂ by 2.4 Å, and another search could end elsewhere."]}, "run_times": ["structure search with the learned potential PET-MAD and D3 (251 atoms): 1,109 s on 16 vCPUs (AMD EPYC).", "r²SCAN+rVV10 potentials and edges of a bulk crystal in our DFT code (2 atoms): 5 s on 16 vCPUs (AMD EPYC).", "HSE06 band edges of a bulk crystal in our DFT code (2 atoms): 6 s on 16 vCPUs (AMD EPYC).", "r²SCAN+rVV10 relaxation of a slab in our DFT code, 5 runs (75 to 251 atoms): 83 to 929 s each on 16 vCPUs (AMD EPYC).", "r²SCAN+rVV10 single point of a slab in our DFT code (251 atoms): 261 s on 60 vCPUs (Intel Xeon).", "r²SCAN+rVV10 single point of a slab in our DFT code, 2 runs (75 to 176 atoms): 70 to 176 s each on 16 vCPUs (AMD EPYC)."]}